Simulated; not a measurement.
{"reaction": "WCl6 + SiH4 → W(SiH3)Cl5 + HCl", "what": "Silylation in the gas: the SiH3 of SiH4 takes the place of Cl on W, and that leaves with its H.", "about": "One reaction of two uncharged molecules in the gas. The first is a precursor for atomic layer or chemical vapour deposition, a fragment of one or the product of its earlier exchanges, and the other a co-reactant, etchant, by-product or radical that it may meet. Such reactions run where doses overlap, and are only analogues of those on a surface. The reaction was listed by rule, so the same pair may react faster in another way, and its molecules may never have been made. Each is taken as a monomer, though some, such as BH3 and many of Al's, dimerise. Formulas show which atoms are joined, and no multiple bonds.", "method": {"program": "PySCF 2.15.1, in Gaussian basis sets with density fitting. Elements beyond Kr have scalar-relativistic core potentials, and lighter ones no relativity.", "search": "The learned potential OrbMol-v2 searched each molecule's shapes, conformers and spins. It sought the path from random guesses with the bonds half made, and by drawing the free molecules together, and followed each saddle down on both sides. Isomers of one complex are taken to interconvert freely.", "structures": "The lowest few forms of each molecule and the lowest path's saddles were relaxed in ωB97X-D3(BJ), in def2-TZVP with def2-SVP on C and H. So were that path's intermediates, and the reactants' complex and the deepest one where the potential binds them by over 34 kJ/mol, in one whole spin. That functional also gave the harmonic vibrations (by finite differences), the dipoles, the Mayer bond orders and the Hirshfeld charges, whose free atoms are spherical, spin-restricted Hartree–Fock ones."}, "no_result": "No minimum was found in which W(SiH3)Cl5 stays as it's written. In ωB97X-D3(BJ) the lowest of its 2 starts relaxed to a form in which a new Cl–Si bond has formed. So no path was sought.", "run_times": ["search over shapes, conformers and spins, with the learned potential OrbMol-v2, 4 runs (2 to 10 atoms): 10 to 36 s each on 4 vCPUs (AMD EPYC, Intel Xeon).", "ωB97X-D3(BJ) relaxations and vibrations, and single points in four functionals, in PySCF, 2 runs (7 to 10 atoms): 543 to 701 s each on 8 vCPUs (AMD EPYC).", "ωB97X-D3(BJ) relaxations and vibrations, and single points in four functionals, in PySCF, 2 runs (2 to 5 atoms): 8 to 24 s each on 4 vCPUs (AMD EPYC)."]}